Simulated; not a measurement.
{"formula": "Ni2GeP", "space_group": "Pnma", "property": "orbital make-up of the electronic states", "method": {"name": "r²SCAN, with Löwdin's projections of the states", "program": "our DFT code", "known_error": "In our tests on 61 crystals, our DFT code and VASP agreed within 0.05 eV on a centre and 1 point on a share nine times in ten, but another choice of orbitals often changes a share by 10 to 60% of itself, and typically moves a centre by 0.1 eV, or by 0.3 for an early metal's d and 0.7 for a metal's p."}, "notes": ["Our DFT code projects the states on free atoms' orbitals, made orthogonal by Löwdin's method, and our own script averages over energy, so counts and shares are approximate.", "A shell's centre is the mean energy of the middle 80% of its filled states, over all its element's atoms, and its marks are the means around their 10% and 90% points. Its count includes its share of the bonds, so a formally empty shell has one too.", "Energies are from the Fermi level, and states are counted down to −12 eV, or −17 for Ge 4s, Ge 4p and P 3p. A shell may have gaps between its marks, so its centre is a mean and needn't be a level. Weight in a distant band can pull a mark far out, and the centre too.", "Densities of states are of both spins, and are converged to about 5%, except beside narrow peaks and in dips. Those at the Fermi level are averaged over about 0.1 eV, so beside a steep edge they take in its tail.", "The rest of the states lies in shells that aren't named, such as most elements' outer s, or in no orbital, as between the atoms. Most metals' empty p shells aren't projected on, so their neighbours' counts and shares take in part of that weight."], "values": {"filled_shells": {"Ni 3d": {"electrons_per_atom": 8.8, "centre_eV": -2.69, "lower_mark_eV": -4.7, "upper_mark_eV": -1.2}, "Ge 4s": {"electrons_per_atom": 1.6, "centre_eV": -8.82, "lower_mark_eV": -11.0, "upper_mark_eV": -4.0}, "Ge 4p": {"electrons_per_atom": 2.8, "centre_eV": -3.76, "lower_mark_eV": -8.2, "upper_mark_eV": -1.0}, "P 3p": {"electrons_per_atom": 3.7, "centre_eV": -5.0, "lower_mark_eV": -7.8, "upper_mark_eV": -1.4}}, "states_at_the_fermi_level_per_eV_per_atom": 0.3, "mean_states_per_eV_per_atom_in_ranges_from_the_fermi_level": {"−1.5 to 0 eV": 0.56, "−0.3 to 0 eV": 0.35, "0 to 0.3 eV": 0.27, "0 to 1.5 eV": 0.38}, "shares_at_the_fermi_level_percent": {"Ni 3d": 51, "Ge 4p": 19, "P 3p": 18, "Ge 4s": 3, "the rest": 9}, "states_at_the_fermi_level_per_eV_per_atom_of_its_element": {"Ni 3d": 0.3, "Ge 4s": 0.037, "Ge 4p": 0.22, "P 3p": 0.22}}, "structure": {"cell": {"a": 12.365, "b": 3.419, "c": 4.918}, "sites": [["Ni", "4c", 0.0891, 0.25, 0.0092], ["Ni", "4c", 0.1251, 0.25, 0.5075], ["Ge", "4c", 0.2926, 0.25, 0.2857], ["P", "4c", 0.4575, 0.25, 0.79]], "relaxed_in": "r²SCAN", "starting_structure": "a guess, made by putting other elements into another crystal's structure, and relaxing or resizing it with learned potentials"}, "ground_state": {"method": "r²SCAN", "program": "our DFT code", "energy_above_hull_meV_per_atom": 12, "magnetic_order": "none"}, "notes_on_the_results": {"notes": ["Within 1.5 eV of the Fermi level the density of states, per eV and atom and averaged over about 0.1 eV, is highest (1.06) at the lower end of that range. Within 1.5 eV of the Fermi level it is lowest (0.24) at +0.35 eV."]}, "run_times": {"this_property": ["Our DFT code, r²SCAN single point with density of states (16 atoms, 210 k-points, 1,596-point k-mesh for the density of states): 71 s on 16 vCPUs (Intel Xeon)."]}}